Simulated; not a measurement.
{"material": "P4₂/mnm MgF₂(100) on Fm-3m CeO₂(110)", "family": "junctions of semiconductors and insulators", "design": {"substrate": "CeO2", "film": "MgF2", "fit": 1}, "method": "One abrupt interface between two stoichiometric slabs in vacuum, at 0 K, with the film strained to the substrate. Indices are on the axes of each space group's standard setting. Each crystal was relaxed beforehand in r²SCAN+rVV10 in VASP. The learned potential PET-MAD ranked its faces and endings, and with D3 chose the arrangement, and but for magnetic metals and some other magnets set the film's thinning and inner displacements and each slab's far face, which DFT holds as they are. r²SCAN+rVV10 in our DFT code (PAW, 480 eV, dipole correction) relaxed up to 6 Å on each side of the interface, and the same atoms of each slab alone, for up to three pairs of endings. The values are those of the pair with the highest work of separation less the cost of its two cuts, which is the potential's less what the bare slabs gain in DFT. Band edges are those of the unstrained bulk crystals in HSE06, plus any spin–orbit shift from r²SCAN in VASP, lined up by the atoms' potentials in each slab's middle, and followed to the interface along any field there.", "check_against_measurements": {"summary": "The valence offsets were compared with published measurements on 103 pairs, whatever face was measured, and the conduction offsets on 40, many of them derived from measured gaps. They were 0.91 and 0.93 eV off (root mean square). Half of the valence offsets were within 0.38 eV, but 19 missed by over 1 eV, and the worst by 3.9 eV. Sorted afterwards, those with a face that is said to be made neutral by a partly filled plane, or with a warning of a field, did no better than predicting no change, and those with a gap of over 6 eV were about 1.2 eV off. The work and the dipole are unchecked. About a fifth of the library was added after this comparison: most of its magnets, ordered alloys and semimetals, every crystal of over 24 atoms, and those with Pr, Nd or a noble gas.", "properties": {"valence offset": {"bar": "missed, with a mean error in a change of 0.92 eV, against a bar of 0.35 and 1.76 for predicting no change", "least_change_taken_as_resolved": "0.95 eV"}, "conduction offset": {"bar": "missed, with a mean error in a change of 0.70 eV, against a bar of 0.35 and 1.42 for predicting no change", "least_change_taken_as_resolved": "0.95 eV"}}}, "warnings": ["Nothing tests how far the two crystals would react in time, or whether this interface could be grown. Other faces, endings or oxygen contents can give very different values."], "caution": "Some of these results are doubtful; see the notes after them.", "substrate": {"formula": "CeO2", "space_group": "Fm-3m", "lattice_lengths_A": [5.422, 5.422, 5.422], "face": "(110)", "cells_in_the_ending": 1, "outer_planes_before_relaxing": "CeO₂, CeO₂ at 1.9 Å", "on_the_relaxed_bare_face": "each element's outermost atom lies at a depth of 0.0 Å for O and 0.1 Å for Ce", "hse06_gap_eV": 3.48, "r2scan_rvv10_gap_without_spin_orbit_coupling_eV": 2.23, "spin_orbit_coupling_included": true, "bare_ionisation_energy_eV": 6.05, "bare_electron_affinity_eV": 2.57}, "film": {"formula": "MgF2", "space_group": "P4_2/mnm", "lattice_lengths_A": [4.586, 4.586, 3.027], "face": "(100)", "cells_in_the_ending": 1, "outer_planes_before_relaxing": "F, Mg at 0.9 Å, F at 1.8 Å, F at 2.3 Å", "on_the_relaxed_bare_face": "each element's outermost atom lies at a depth of 0.0 Å for F and 0.9 Å for Mg", "note": "The lattice lengths are the unstrained crystal's, and the bare levels the strained film's.", "hse06_gap_eV": 9.63, "r2scan_rvv10_gap_without_spin_orbit_coupling_eV": 8.14, "spin_orbit_coupling_included": false, "bare_ionisation_energy_eV": 11.29, "bare_electron_affinity_eV": 1.66}, "fit": "3 cells of MgF₂(100) on 2 of CeO₂(110), with [01-1] along [001], in 41.6 Å² and 132 atoms; the film is strained by +3.4% and −3.5% in the plane and +0.5% along its normal", "values": {"valence_offset_eV": -3.65, "conduction_offset_eV": 2.5, "work_of_separation_J_per_m2": 0.56, "shortest_distance_across_A": 1.93, "interface_dipole_eV": 1.59, "alignment": "straddling (type I), with the lower conduction edge in CeO₂ and the higher valence edge in CeO₂"}, "standard_errors": {}, "definitions": {"valence_offset_eV": "The film's valence edge less the substrate's.", "conduction_offset_eV": "The film's conduction edge less the substrate's.", "work_of_separation_J_per_m2": "The energy to part the interface into two relaxed slabs, with the film still strained.", "shortest_distance_across_A": "The shortest distance between an atom of the substrate and one of the film.", "interface_dipole_eV": "How far joining raises the film's levels against the substrate's, from where a common vacuum level puts them."}, "search": ["the learned potential PET-MAD, with D3's dispersion, relaxed 32 placings, and has a work of separation of 0.71 J/m² for this one", "CeO₂ ends, before relaxing and in one cell of its face, in CeO₂, CeO₂ at 1.9 Å", "MgF₂ ends, before relaxing and in one cell of its face, in F, Mg at 0.9 Å, F at 1.8 Å, F at 2.3 Å"], "other_endings": [], "bonding": "shortest distance across 1.93 Å (Mg–O, the film's atom first); contacts within 1.17 times their covalent radii and 0.7 Å of both atoms' shortest: Mg–O 2.4 per nm² at 1.93 Å, F–Ce 7.2 per nm² at 2.54–2.93 Å", "structure": {"cell_A": [[0.0, 5.422, 0.0], [-7.668, 0.0, 0.0], [0.0, 0.0, 51.2]], "symbols": "Ce O O Ce O O Ce O O Ce O O Ce O O Ce O O Ce O O Ce O O Ce O O Ce O O Ce O O Ce O O Ce O O Ce O O Ce O O Ce O O Ce O O Ce O O Ce O O Ce O O F Mg F F Mg F F Mg F F Mg F F Mg F F Mg F F Mg F F Mg F F Mg F F Mg F F Mg F F Mg F F Mg F F Mg F F Mg F F Mg F F Mg F F Mg F F Mg F F Mg F F Mg F F Mg F F Mg F F Mg F", "substrate_atoms": 60, "positions_from_the_learned_potential_A": [[-1.92, 2.71, 7.0], [-3.84, 3.99, 6.88], [-7.67, 1.42, 6.88], [-3.83, 5.42, 8.64], [-1.91, 1.36, 8.75], [-1.92, 4.06, 8.75], [-1.92, 2.71, 10.71], [-3.84, 4.06, 10.67], [-3.83, 1.35, 10.67], [-0.0, 0.0, 12.58], [-1.92, 1.36, 12.58], [-1.92, 4.07, 12.58], [-1.92, 2.71, 14.49], [-0.0, 4.07, 14.49], [-3.83, 1.36, 14.49], [-3.83, 0.0, 16.41], [-1.92, 1.36, 16.41], [-1.92, 4.07, 16.41], [-1.92, 2.71, 18.33], [-3.83, 4.07, 18.33], [-0.0, 1.36, 18.33], [-3.83, 0.02, 20.21], [-1.91, 1.33, 20.26], [-1.93, 4.03, 20.2], [-1.88, 2.66, 22.13], [-3.62, 4.13, 22.28], [-3.91, 1.42, 22.06], [-3.99, 0.17, 23.96], [-2.06, 1.24, 23.93], [-0.7, 4.16, 25.13], [-5.75, 2.71, 7.0], [-0.01, 3.99, 6.88], [-3.83, 1.42, 6.88], [-7.67, 5.42, 8.64], [-5.75, 1.36, 8.75], [-5.75, 4.06, 8.75], [-5.75, 2.71, 10.71], [-0.0, 4.06, 10.67], [-7.67, 1.35, 10.67], [-3.83, 0.0, 12.58], [-5.75, 1.36, 12.58], [-5.75, 4.07, 12.58], [-5.75, 2.71, 14.49], [-3.83, 4.07, 14.49], [0.0, 1.36, 14.49], [0.0, 0.0, 16.41], [-5.75, 1.36, 16.41], [-5.75, 4.07, 16.41], [-5.75, 2.71, 18.33], [0.0, 4.07, 18.33], [-3.83, 1.36, 18.33], [-7.66, 0.01, 20.24], [-5.77, 1.37, 20.19], [-5.72, 4.1, 20.3], [-5.76, 2.83, 22.22], [-0.15, 4.15, 22.2], [-7.62, 1.45, 22.13], [-7.6, 0.2, 24.11], [-5.66, 1.58, 24.05], [-5.7, 4.36, 23.83], [-2.77, 1.03, 44.32], [-3.7, 2.44, 43.38], [-1.81, 2.4, 42.55], [-4.39, 1.45, 41.87], [-3.66, 5.2, 41.02], [-2.91, 3.55, 40.15], [-2.9, 0.85, 39.57], [-3.66, 2.49, 38.69], [-1.88, 2.3, 37.8], [-4.43, 1.4, 37.28], [-3.66, 5.2, 36.39], [-2.89, 3.58, 35.49], [-2.89, 0.87, 34.97], [-3.66, 2.49, 34.08], [-1.88, 2.3, 33.18], [-4.43, 1.4, 32.67], [-3.66, 5.2, 31.77], [-2.89, 3.56, 30.91], [-2.89, 0.84, 30.28], [-3.62, 2.51, 29.48], [-1.86, 2.34, 28.44], [-4.36, 1.53, 28.0], [-3.67, 5.19, 27.34], [-3.15, 3.85, 26.09], [-5.33, 2.84, 44.32], [-6.25, 4.24, 43.38], [-4.36, 4.21, 42.55], [-6.95, 3.26, 41.87], [-6.22, 1.59, 41.02], [-5.46, 5.36, 40.15], [-5.46, 2.65, 39.57], [-6.22, 4.3, 38.69], [-4.43, 4.11, 37.8], [-6.99, 3.2, 37.28], [-6.22, 1.59, 36.39], [-5.45, 5.39, 35.49], [-5.45, 2.68, 34.97], [-6.22, 4.3, 34.08], [-4.43, 4.11, 33.18], [-6.99, 3.2, 32.67], [-6.22, 1.59, 31.77], [-5.47, 5.35, 30.9], [-5.47, 2.63, 30.32], [-6.27, 4.26, 29.46], [-4.43, 4.15, 28.7], [-6.93, 3.29, 27.87], [-6.19, 1.61, 27.17], [-5.23, 0.17, 26.24], [-0.22, 4.64, 44.32], [-1.14, 0.63, 43.38], [-6.92, 0.59, 42.55], [-1.84, 5.06, 41.87], [-1.1, 3.39, 41.02], [-0.35, 1.75, 40.15], [-0.35, 4.46, 39.57], [-1.1, 0.68, 38.69], [-6.99, 0.49, 37.8], [-1.87, 5.01, 37.28], [-1.1, 3.39, 36.39], [-0.34, 1.77, 35.49], [-0.33, 4.49, 34.97], [-1.1, 0.68, 34.08], [-6.99, 0.49, 33.18], [-1.87, 5.01, 32.67], [-1.1, 3.39, 31.77], [-0.35, 1.77, 30.85], [-0.38, 4.47, 30.31], [-1.08, 0.7, 29.38], [-6.91, 0.53, 28.61], [-1.82, 5.05, 27.92], [-1.2, 3.32, 26.79], [-0.19, 1.61, 26.2]], "relaxed_positions_A": [[-1.92, 2.71, 7.0], [-3.84, 3.99, 6.88], [-7.67, 1.42, 6.88], [-3.83, 5.42, 8.64], [-1.91, 1.36, 8.75], [-1.92, 4.06, 8.75], [-1.92, 2.71, 10.71], [-3.84, 4.06, 10.67], [-3.83, 1.35, 10.67], [0.0, 0.0, 12.58], [-1.92, 1.36, 12.58], [-1.92, 4.07, 12.58], [-1.92, 2.71, 14.49], [0.0, 4.07, 14.49], [-3.83, 1.36, 14.49], [-3.83, 0.0, 16.41], [-1.92, 1.36, 16.41], [-1.92, 4.07, 16.41], [-1.92, 2.71, 18.33], [-3.83, 4.07, 18.33], [0.0, 1.36, 18.33], [-3.83, 0.02, 20.23], [-1.91, 1.34, 20.27], [-1.94, 4.04, 20.2], [-1.89, 2.67, 22.14], [-3.6, 4.13, 22.31], [-3.91, 1.41, 22.07], [-3.97, 0.17, 23.98], [-2.06, 1.24, 23.96], [-0.83, 4.1, 25.03], [-5.75, 2.71, 7.0], [-0.01, 3.99, 6.88], [-3.83, 1.42, 6.88], [-7.67, 5.42, 8.64], [-5.75, 1.36, 8.75], [-5.75, 4.06, 8.75], [-5.75, 2.71, 10.71], [-0.0, 4.06, 10.67], [-7.67, 1.35, 10.67], [-3.83, 0.0, 12.58], [-5.75, 1.36, 12.58], [-5.75, 4.07, 12.58], [-5.75, 2.71, 14.49], [-3.83, 4.07, 14.49], [0.0, 1.36, 14.49], [0.0, 0.0, 16.41], [-5.75, 1.36, 16.41], [-5.75, 4.07, 16.41], [-5.75, 2.71, 18.33], [0.0, 4.07, 18.33], [-3.83, 1.36, 18.33], [-7.66, 0.01, 20.25], [-5.77, 1.36, 20.2], [-5.72, 4.09, 20.31], [-5.77, 2.8, 22.23], [-0.16, 4.14, 22.18], [-7.63, 1.44, 22.15], [-7.61, 0.19, 24.11], [-5.66, 1.58, 24.1], [-5.72, 4.38, 23.8], [-2.77, 1.03, 44.32], [-3.69, 2.44, 43.37], [-1.8, 2.4, 42.54], [-4.39, 1.45, 41.86], [-3.66, 5.2, 41.01], [-2.91, 3.55, 40.14], [-2.9, 0.85, 39.56], [-3.66, 2.49, 38.68], [-1.87, 2.3, 37.79], [-4.43, 1.4, 37.27], [-3.66, 5.2, 36.38], [-2.89, 3.58, 35.48], [-2.89, 0.87, 34.97], [-3.66, 2.49, 34.07], [-1.87, 2.3, 33.18], [-4.43, 1.4, 32.66], [-3.66, 5.2, 31.77], [-2.89, 3.55, 30.91], [-2.88, 0.84, 30.27], [-3.62, 2.51, 29.47], [-1.86, 2.35, 28.43], [-4.35, 1.54, 27.98], [-3.67, 5.19, 27.36], [-3.19, 3.8, 26.16], [-5.33, 2.84, 44.32], [-6.25, 4.24, 43.37], [-4.36, 4.21, 42.54], [-6.95, 3.26, 41.86], [-6.21, 1.59, 41.01], [-5.46, 5.36, 40.14], [-5.46, 2.66, 39.56], [-6.22, 4.3, 38.68], [-4.43, 4.11, 37.79], [-6.98, 3.2, 37.27], [-6.22, 1.59, 36.38], [-5.45, 5.39, 35.48], [-5.44, 2.68, 34.97], [-6.22, 4.3, 34.07], [-4.43, 4.11, 33.18], [-6.98, 3.2, 32.66], [-6.22, 1.59, 31.77], [-5.47, 5.35, 30.9], [-5.47, 2.63, 30.31], [-6.27, 4.26, 29.44], [-4.42, 4.17, 28.73], [-6.91, 3.3, 27.84], [-6.18, 1.62, 27.13], [-5.23, 0.13, 26.26], [-0.22, 4.64, 44.32], [-1.14, 0.63, 43.37], [-6.92, 0.59, 42.54], [-1.84, 5.07, 41.86], [-1.1, 3.39, 41.01], [-0.35, 1.75, 40.14], [-0.35, 4.46, 39.56], [-1.1, 0.68, 38.68], [-6.99, 0.49, 37.79], [-1.87, 5.01, 37.27], [-1.1, 3.39, 36.38], [-0.33, 1.78, 35.48], [-0.33, 4.49, 34.97], [-1.1, 0.68, 34.07], [-6.99, 0.49, 33.18], [-1.87, 5.01, 32.66], [-1.1, 3.39, 31.77], [-0.35, 1.78, 30.85], [-0.38, 4.48, 30.3], [-1.06, 0.71, 29.35], [-6.89, 0.55, 28.59], [-1.81, 5.05, 27.91], [-1.25, 3.3, 26.74], [-0.21, 1.58, 26.22]], "largest_force_eV_per_A": 0.028}, "notes_on_the_results": {"warnings": ["The joined cell has rearranged, moving an atom of O in CeO₂ by 1.4 Å, and another search could end elsewhere.", "The crystals have begun to react or mix, and the values include that. These atoms have lost at least half of their shortest bonds to their own crystal, and are bonded to the other: 1 O of CeO₂ (from Ce to Mg)."]}, "run_times": ["structure search with the learned potential PET-MAD and D3 (132 atoms): 310 s on 16 vCPUs (AMD EPYC).", "r²SCAN+rVV10 potentials and edges of a bulk crystal in our DFT code (3 atoms): 14 s on 16 vCPUs (AMD EPYC).", "HSE06 band edges of a bulk crystal in our DFT code (3 atoms): 74 s on 16 vCPUs (AMD EPYC).", "r²SCAN+rVV10 potentials and edges of a bulk crystal in our DFT code (6 atoms): 3 s on 16 vCPUs (AMD EPYC).", "HSE06 band edges of a bulk crystal in our DFT code (6 atoms): 5 s on 16 vCPUs (Intel Xeon).", "r²SCAN+rVV10 relaxation of a slab in our DFT code, 2 runs (60 to 132 atoms): 239 to 2,387 s each on 16 vCPUs (AMD EPYC).", "r²SCAN+rVV10 single point of a slab in our DFT code, 2 runs (60 to 132 atoms): 131 to 848 s each on 16 vCPUs (AMD EPYC).", "r²SCAN+rVV10 relaxation of a slab in our DFT code (72 atoms): 34 s on 16 vCPUs (AMD EPYC).", "r²SCAN+rVV10 single point of a slab in our DFT code (72 atoms): 26 s on 16 vCPUs (AMD EPYC)."]}